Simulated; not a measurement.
{"subject": "Segregation of O to the (20-21)[1-210] symmetric tilt boundary of Ru (hcp)", "series": ["Guests at the (20-21)[1-210] symmetric tilt boundary of Ru (hcp), in which the guest changes", "O at the grain boundaries of Ru (hcp), in which the boundary changes", "O at the (20-21)[1-210] symmetric tilt boundary of hcp metals, in which the host changes"], "method": "Plane-wave PAW r²SCAN, at a cutoff of 540 eV, with no spin–orbit coupling, zero-point energy or entropy. The periodic cell has 132 sites and one guest for every 0.72 nm² of the boundary, 8.1 Å from its images. Its size is fixed, and its second boundary, whose atoms are held, is 12.5 Å away. The learned potential PET-MAD proposed forms at the boundary from 133 starts. r²SCAN relaxed 20 of those forms, mostly the likeliest to be lowest. The perfect crystal, in a cell of 96 sites, was searched likewise. The starts had the guest both on sites and in holes, and an atom that it replaces goes to the perfect crystal. A guest beside a vacancy wasn't tried, and a large one may lie lower there. Relaxations ran to 0.015 eV/Å, looser than the program's default, on 5 k-points with a Gaussian smearing of 0.25 eV. Each energy is a single point on 33 k-points, at a smearing of 0.15 eV, with a search for lower electronic states, extrapolated to no smearing. In those the program solves a few k-points and interpolates to the rest, which isn't its default, and the search's trials take a coarser mesh. The other cells' meshes are about as dense. The other methods are such single points on r²SCAN's lowest structures, scaled to their own volume of Ru: PBEsol (510 eV, lengths × 0.9954) and RPBE (510 eV, lengths × 1.0116). Neighbours are an element's atoms up to 1.25 times as far as its nearest. A segregation energy is a form's energy less that of the guest's lowest form in the perfect crystal, so a negative one means that the boundary binds it. Whether the guest would dissolve or precipitate isn't tested.", "known_errors": "In our tests on 14 cases in metals, twice the area moved the lowest segregation energy by 0.04 eV on average (6% of the mean size, and at most 0.20 eV), and the change in the work of separation by 0.05 eV on average (5% of the mean size, and at most 0.39 eV). Harder searches on other potentials found a form over 0.05 eV lower, in the bulk or at the boundary, in none of 40 random cases, and on the faces in 1 of 40.", "lab_check": "This sort missed its lab check, of segregation energies in metals. Differences between guests' enthalpies in one metal were off by 0.43 eV, or 139% of their measured size. The median of three of our higher-energy boundaries stood for a polycrystal. Ours is the lowest site's energy at 0 K, while a measurement is made hot, and averages over many sites.", "clean_boundary": {"method": "r²SCAN", "crystal": "hcp", "disorientation_deg": 30.73, "energy_J_m2": 1.03, "excess_volume_A": 0.12, "work_of_separation_J_m2": 5.5, "roomiest_hole_radius_A": 2.03, "roomiest_hole_radius_in_the_bulk_A": 1.89, "repeat_in_coincidence_cells": 1, "found_by": "A search of 1,447 trials on interatomic potentials, ranked by the learned PET-MAD, varied the grains' slide, the boundary's number of atoms and its repeat, at the crystal's composition. r²SCAN relaxed the lowest candidates, and this is the lowest of those that ended soundly, or the simplest that ties with it."}, "in_the_perfect_crystal": [{"form": "interstitial", "r²SCAN": {"nearest_site_of_the_clean_cell_A": 1.49, "guest_to_neighbours_A": {"Ru": [1.87, 1.9, 1.91, 1.91]}, "guest_Voronoi_volume_A3": 9.8, "largest_move_of_the_host_A": 0.38, "guest_Bader_charge_e": -0.98}}, {"form": "in place of Ru", "r²SCAN": {"site_without_the_guest": {"neighbours": "12 Ru at a mean 2.67 Å", "Voronoi_volume_A3": 13.5}, "guest_off_that_site_A": 1.0, "guest_to_neighbours_A": {"Ru": [1.97, 1.97, 1.97]}, "guest_Voronoi_volume_A3": 13.0, "largest_move_of_the_host_A": 0.05, "guest_Bader_charge_e": -0.89, "above_the_lowest_eV": 0.29}}], "at_the_boundary": [{"form": "interstitial, on the plane", "such_places_per_nm2": 4.18, "r²SCAN": {"nearest_site_of_the_clean_cell_A": 1.93, "guest_to_neighbours_A": {"Ru": [2.06, 2.06, 2.06, 2.06, 2.12, 2.12]}, "guest_Voronoi_volume_A3": 9.8, "largest_move_of_the_host_A": 0.14, "guest_Bader_charge_e": -1.04, "segregation_energy_eV": -1.19}}, {"form": "interstitial, 0.7 Å from the plane", "such_places_per_nm2": 8.37, "r²SCAN": {"nearest_site_of_the_clean_cell_A": 1.68, "guest_to_neighbours_A": {"Ru": [1.94, 1.96, 1.96, 2.18, 2.19]}, "guest_Voronoi_volume_A3": 9.9, "largest_move_of_the_host_A": 0.26, "guest_Bader_charge_e": -1.0, "segregation_energy_eV": -1.08}}, {"form": "in place of Ru, 0.8 Å from the plane", "such_places_per_nm2": 8.37, "r²SCAN": {"site_without_the_guest": {"neighbours": "10 Ru at a mean 2.62 Å", "Voronoi_volume_A3": 13.9}, "guest_off_that_site_A": 0.95, "guest_to_neighbours_A": {"Ru": [1.99, 2.0, 2.02]}, "guest_Voronoi_volume_A3": 13.3, "largest_move_of_the_host_A": 0.14, "guest_Bader_charge_e": -0.93, "segregation_energy_eV": -1.0}}, {"form": "interstitial, on the plane", "such_places_per_nm2": 4.18, "r²SCAN": {"nearest_site_of_the_clean_cell_A": 1.88, "guest_to_neighbours_A": {"Ru": [2.03, 2.03, 2.11, 2.11, 2.12, 2.12]}, "guest_Voronoi_volume_A3": 9.3, "largest_move_of_the_host_A": 0.15, "guest_Bader_charge_e": -1.03, "segregation_energy_eV": -0.89}}, {"form": "interstitial, on the plane", "such_places_per_nm2": 4.18, "r²SCAN": {"nearest_site_of_the_clean_cell_A": 1.96, "guest_to_neighbours_A": {"Ru": [2.06, 2.06, 2.06, 2.06, 2.17, 2.17]}, "guest_Voronoi_volume_A3": 9.2, "largest_move_of_the_host_A": 0.11, "guest_Bader_charge_e": -1.03, "segregation_energy_eV": -0.72}}, {"form": "interstitial, 1.3 Å from the plane", "such_places_per_nm2": 8.37, "r²SCAN": {"nearest_site_of_the_clean_cell_A": 1.32, "guest_to_neighbours_A": {"Ru": [1.92, 1.94, 1.94, 1.96]}, "guest_Voronoi_volume_A3": 10.6, "largest_move_of_the_host_A": 0.63, "guest_Bader_charge_e": -0.98, "segregation_energy_eV": -0.58}}, {"form": "interstitial, 0.6 Å from the plane", "such_places_per_nm2": 8.37, "r²SCAN": {"nearest_site_of_the_clean_cell_A": 1.5, "guest_to_neighbours_A": {"Ru": [1.94, 1.95, 2.03, 2.1]}, "guest_Voronoi_volume_A3": 10.4, "largest_move_of_the_host_A": 0.48, "guest_Bader_charge_e": -0.99, "segregation_energy_eV": -0.56}}, {"form": "interstitial, 1.6 Å from the plane", "such_places_per_nm2": 8.37, "r²SCAN": {"nearest_site_of_the_clean_cell_A": 1.61, "guest_to_neighbours_A": {"Ru": [1.9, 1.92, 1.92, 1.94]}, "guest_Voronoi_volume_A3": 10.0, "largest_move_of_the_host_A": 0.33, "guest_Bader_charge_e": -0.99, "segregation_energy_eV": -0.5}}, {"form": "interstitial, on the plane", "such_places_per_nm2": 4.18, "r²SCAN": {"nearest_site_of_the_clean_cell_A": 1.56, "guest_to_neighbours_A": {"Ru": [1.94, 2.01, 2.01, 2.02, 2.02]}, "guest_Voronoi_volume_A3": 9.2, "largest_move_of_the_host_A": 0.37, "guest_Bader_charge_e": -1.03, "segregation_energy_eV": -0.45}}, {"form": "in place of Ru, 0.7 Å from the plane", "such_places_per_nm2": 8.37, "r²SCAN": {"site_without_the_guest": {"neighbours": "11 Ru at a mean 2.65 Å", "Voronoi_volume_A3": 13.9}, "guest_off_that_site_A": 0.99, "guest_to_neighbours_A": {"Ru": [2.07, 2.1, 2.18, 2.21]}, "guest_Voronoi_volume_A3": 13.3, "largest_move_of_the_host_A": 0.08, "guest_Bader_charge_e": -0.95, "segregation_energy_eV": -0.19}}, {"form": "interstitial, 3.1 Å from the plane", "such_places_per_nm2": 8.37, "r²SCAN": {"nearest_site_of_the_clean_cell_A": 1.54, "guest_to_neighbours_A": {"Ru": [1.89, 1.91, 1.91, 1.91]}, "guest_Voronoi_volume_A3": 9.9, "largest_move_of_the_host_A": 0.35, "guest_Bader_charge_e": -0.98, "segregation_energy_eV": -0.09}}, {"form": "interstitial, 1.9 Å from the plane", "such_places_per_nm2": 8.37, "r²SCAN": {"nearest_site_of_the_clean_cell_A": 1.57, "guest_to_neighbours_A": {"Ru": [1.88, 1.91, 1.91, 1.94]}, "guest_Voronoi_volume_A3": 10.2, "largest_move_of_the_host_A": 0.38, "guest_Bader_charge_e": -0.99, "segregation_energy_eV": -0.08}}, {"form": "interstitial, 2.8 Å from the plane", "such_places_per_nm2": 8.37, "r²SCAN": {"nearest_site_of_the_clean_cell_A": 1.45, "guest_to_neighbours_A": {"Ru": [1.87, 1.9, 1.9, 1.92]}, "guest_Voronoi_volume_A3": 9.9, "largest_move_of_the_host_A": 0.42, "guest_Bader_charge_e": -0.98, "segregation_energy_eV": -0.06}}, {"form": "in place of Ru, 0.4 Å from the plane (the roomiest site)", "such_places_per_nm2": 4.18, "r²SCAN": {"site_without_the_guest": {"neighbours": "12 Ru at a mean 2.73 Å", "Voronoi_volume_A3": 14.7}, "guest_off_that_site_A": 0.97, "guest_to_neighbours_A": {"Ru": [1.97, 2.02, 2.02]}, "guest_Voronoi_volume_A3": 13.9, "largest_move_of_the_host_A": 0.09, "guest_Bader_charge_e": -0.9, "segregation_energy_eV": -0.04}}, {"form": "interstitial, 2.6 Å from the plane", "such_places_per_nm2": 8.37, "r²SCAN": {"nearest_site_of_the_clean_cell_A": 1.53, "guest_to_neighbours_A": {"Ru": [1.89, 1.91, 1.92, 1.92]}, "guest_Voronoi_volume_A3": 10.0, "largest_move_of_the_host_A": 0.36, "guest_Bader_charge_e": -0.97, "segregation_energy_eV": -0.04}}, {"form": "interstitial, 0.5 Å from the plane", "such_places_per_nm2": 8.37, "r²SCAN": {"nearest_site_of_the_clean_cell_A": 1.4, "guest_to_neighbours_A": {"Ru": [1.92, 1.92, 1.93, 1.93]}, "guest_Voronoi_volume_A3": 10.0, "largest_move_of_the_host_A": 0.55, "guest_Bader_charge_e": -0.99, "segregation_energy_eV": 0.0}}, {"form": "interstitial, 3.7 Å from the plane", "such_places_per_nm2": 8.37, "r²SCAN": {"nearest_site_of_the_clean_cell_A": 1.54, "guest_to_neighbours_A": {"Ru": [1.89, 1.91, 1.91, 1.91]}, "guest_Voronoi_volume_A3": 9.8, "largest_move_of_the_host_A": 0.35, "guest_Bader_charge_e": -0.98, "segregation_energy_eV": 0.06}}, {"form": "in place of Ru, 3.8 Å from the plane (the tightest site)", "such_places_per_nm2": 8.37, "r²SCAN": {"site_without_the_guest": {"neighbours": "12 Ru at a mean 2.66 Å", "Voronoi_volume_A3": 13.3}, "guest_off_that_site_A": 0.91, "guest_to_neighbours_A": {"Ru": [2.01, 2.01, 2.02]}, "guest_Voronoi_volume_A3": 12.6, "largest_move_of_the_host_A": 0.09, "guest_Bader_charge_e": -0.92, "segregation_energy_eV": 0.2}}], "lowest_form": {"segregation_energy_eV": {"r²SCAN": -1.19, "PBEsol": -1.3, "RPBE": -1.06}, "agreement": "The methods agree on the sign. In r²SCAN, PBEsol and RPBE the boundary binds the guest. They span 0.24 eV, or 18% of the largest."}, "cohesion": {"method": "The cell is parted at the weakest cut that was found for the clean boundary (others may be as weak) by 13 Å of vacuum, with a dipole correction, and relaxed. The change in the work of separation is the guest's energy on the faces less that in its lowest form at the boundary (Rice and Wang's measure), so a positive one strengthens it and a negative one embrittles it. This is ideal brittle parting, with no plasticity, and it matters only as far as the guest gathers there. r²SCAN relaxed 10 of the potential's forms on the faces.", "lab_check": "This sort passed its lab check, of the sign of a guest's effect on cohesion in metals. Most of those measurements are loose, and the size of the change is unchecked.", "doubts": ["Some of these results are doubtful; see the notes after them."], "with_the_guest_in_its_lowest_form_on_or_just_under_either_face": {"form": "added, 1.2 Å beyond the outermost plane of a face", "r²SCAN": {"guest_to_neighbours_A": {"Ru": [2.01, 2.01, 2.02]}, "largest_move_of_the_host_A": 0.08, "guest_Bader_charge_e": -0.9, "change_in_work_function_eV": 0.27, "segregation_energy_eV": -4.17}, "change_in_work_of_separation_eV_per_guest": {"r²SCAN": -2.98, "PBEsol": -3.08, "RPBE": -3.11}, "at_this_coverage": {"r²SCAN": {"J_m2": -0.67, "percent_of_the_clean_work": -12.1}}, "agreement": "The methods agree on the sign. In r²SCAN, PBEsol and RPBE it lowers the work of separation of the boundary. They span 0.13 eV, or 4% of the largest."}, "with_the_guest_left_where_that_cut_finds_it": {"form": "added, 1.2 Å beyond the outermost plane of a face", "r²SCAN": {"guest_to_neighbours_A": {"Ru": [1.99, 1.99, 2.03]}, "largest_move_of_the_host_A": 0.09, "guest_Bader_charge_e": -0.91, "change_in_work_function_eV": 0.21, "segregation_energy_eV": -4.11}, "change_in_work_of_separation_eV_per_guest": {"r²SCAN": -2.92, "PBEsol": -3.01, "RPBE": -3.06}, "at_this_coverage": {"r²SCAN": {"J_m2": -0.65, "percent_of_the_clean_work": -11.9}}, "agreement": "The methods agree on the sign. In r²SCAN, PBEsol and RPBE it lowers the work of this parting, which isn't the easiest. They span 0.14 eV, or 5% of the largest."}, "notes_on_the_results": {"doubts": ["In r²SCAN, on the faces, the cell without the guest is magnetic, which may be an artefact."]}}, "structure": {"about": "The lowest form at the boundary, relaxed in r²SCAN, in Å, from the guest outwards. The boundary is normal to z.", "cell": [[8.112, 0.0, 0.0], [-4.056, 8.84, 0.0], [0.0, 0.0, 25.071]], "atoms": "O 0.00 0.00 0.00; Ru 1.45 0.75 -1.26; Ru -1.45 0.75 -1.26; Ru -1.45 0.75 1.27; Ru 1.45 0.75 1.26; Ru 0.00 -1.59 1.40; Ru 0.00 -1.59 -1.41; Ru 2.72 -1.54 -1.34; Ru 2.72 -1.54 1.34; Ru -2.73 -1.54 1.34; Ru -2.73 -1.54 -1.34; Ru 1.35 3.14 0.00; Ru 0.00 0.12 3.42; Ru 0.00 0.12 -3.42; Ru -1.36 3.14 0.00; Ru 0.00 2.60 -2.40; Ru 0.00 2.60 2.40; Ru 1.37 -3.41 0.00; Ru -1.37 -3.41 0.00; Ru -4.06 0.72 1.20; Ru -4.06 0.72 -1.20; Ru 2.71 0.11 -3.40; Ru -2.71 0.11 3.40; Ru 2.71 0.11 3.40; Ru -2.71 0.11 -3.40; Ru 1.35 -2.16 3.53; Ru 1.35 -2.16 -3.54; Ru -1.35 -2.17 3.54; Ru -1.35 -2.16 -3.54; Ru 2.71 2.59 -2.40; Ru 2.71 2.60 2.40; Ru -2.71 2.59 -2.40; Ru -2.71 2.59 2.40; Ru 0.00 -4.02 2.22; Ru 0.00 -4.02 -2.22; Ru -4.06 3.17 0.00; Ru 1.35 1.96 -4.68; Ru 1.35 1.96 4.68; Ru -1.36 1.96 4.68; Ru -1.36 1.96 -4.68; Ru 4.05 -3.42 0.00; Ru 2.70 -4.03 2.22; Ru 2.70 -4.03 -2.22; Ru 4.05 -2.18 -3.55; Ru 4.06 -2.18 3.55; Ru -1.36 -0.53 5.64; Ru -1.35 -0.53 -5.64; Ru 1.36 -0.53 5.64; Ru 1.36 -0.53 -5.64; Ru 0.00 4.21 -4.50; Ru 0.00 4.21 4.50; Ru 0.00 -2.78 5.82; Ru 0.00 -2.78 -5.82; Ru -4.06 1.96 4.68; Ru -4.06 1.96 -4.68; Ru -2.70 4.22 -4.50; Ru -2.70 4.22 4.50; Ru 4.06 -0.53 -5.66; Ru 4.06 -0.53 5.66; Ru 2.71 -2.78 5.83; Ru 2.71 -2.78 -5.83; Ru -2.71 -2.78 5.83; Ru -2.71 -2.79 -5.83; Ru 0.00 1.34 6.93; Ru 0.00 1.33 -6.93; Ru 5.41 -4.03 2.21; Ru 5.41 -4.03 -2.22; Ru 2.70 1.34 6.93; Ru 2.70 1.34 -6.93; Ru -2.71 1.34 6.93; Ru -2.71 1.34 -6.93; Ru -1.35 3.60 -6.75; Ru 1.35 3.59 -6.75; Ru -1.35 3.60 6.75; Ru 1.35 3.60 6.75; Ru 0.00 -1.15 7.89; Ru 0.00 -1.15 -7.89; Ru -5.41 4.22 -4.50; Ru -5.41 4.22 4.50; Ru -2.70 -1.15 7.89; Ru -2.70 -1.15 -7.89; Ru 2.70 -1.15 -7.89; Ru 2.70 -1.15 7.89; Ru -4.05 3.60 -6.74; Ru -4.05 3.60 6.74; Ru 1.35 -3.40 8.06; Ru -1.35 -3.40 8.06; Ru -1.35 -3.40 -8.06; Ru 1.35 -3.40 -8.07; Ru -1.35 0.70 9.15; Ru 1.35 0.70 9.15; Ru -1.35 0.70 -9.16; Ru 1.35 0.70 -9.16; Ru 0.00 2.98 -9.02; Ru 0.00 2.98 9.02; Ru 4.06 -3.40 8.06; Ru 4.05 -3.40 -8.07; Ru -2.70 2.98 -9.02; Ru -2.70 2.98 9.02; Ru -4.06 0.70 9.16; Ru -4.06 0.70 -9.16; Ru 1.35 -1.77 10.17; Ru -1.35 -1.77 10.18; Ru -1.35 -1.77 -10.18; Ru 1.35 -1.77 -10.18; Ru -5.41 2.98 -9.02; Ru -5.41 2.98 9.02; Ru 0.00 -4.01 10.34; Ru 0.00 -4.01 -10.34; Ru 4.06 -1.77 10.18; Ru 4.06 -1.77 -10.18; Ru 0.00 0.10 11.36; Ru 0.00 0.10 -11.36; Ru 2.70 -4.01 -10.34; Ru 2.70 -4.01 10.34; Ru -1.35 2.34 11.20; Ru -1.35 2.34 -11.20; Ru 1.35 2.34 11.20; Ru 1.35 2.34 -11.20; Ru -2.70 0.10 11.36; Ru 2.71 0.10 11.36; Ru -2.70 0.10 -11.36; Ru 2.71 0.10 -11.36; Ru -4.06 2.34 11.20; Ru -4.06 2.34 -11.20; Ru 5.41 -4.01 10.34; Ru 5.41 -4.01 -10.34; Ru 0.00 -2.37 12.54; Ru -2.70 -2.37 12.54; Ru 2.71 -2.37 12.54; Ru 0.00 4.21 12.54; Ru -2.70 4.21 12.54; Ru -5.41 4.21 12.54"}, "run_times": ["relaxations with the learned potential PET-MAD, which propose the guest's sites, 3 runs (96 to 132 atoms): 138 to 348 s each on 16 vCPUs (AMD EPYC).", "r²SCAN relaxation, 30 runs (96 to 133 atoms): 108 to 926 s each on 8 vCPUs (AMD EPYC, Intel Xeon).", "r²SCAN single point, with a search for lower electronic states, in the DFT code, 20 runs (96 to 133 atoms): 428 to 1,673 s each on 16 vCPUs (AMD EPYC, Intel Xeon).", "r²SCAN single point, with a search for lower electronic states, in the DFT code, 5 runs (96 to 133 atoms): 32 to 342 s each on one H200.", "PBEsol stresses of the perfect crystal, for its lattice, in the DFT code (2 atoms): 13 s on 16 vCPUs (AMD EPYC).", "PBEsol single point, with a search for lower electronic states, in the DFT code, 2 runs (96 to 97 atoms): 361 to 461 s each on 8 vCPUs (AMD EPYC).", "RPBE stresses of the perfect crystal, for its lattice, in the DFT code (2 atoms): 13 s on 16 vCPUs (AMD EPYC).", "RPBE single point, with a search for lower electronic states, in the DFT code, 2 runs (96 to 97 atoms): 391 to 618 s each on 8 vCPUs (AMD EPYC).", "PBEsol single point, with a search for lower electronic states, in the DFT code, 5 runs (132 to 133 atoms): 25 to 41 s each on one H200.", "RPBE single point, with a search for lower electronic states, in the DFT code, 5 runs (132 to 133 atoms): 32 to 45 s each on one H200.", "r²SCAN relaxation, 12 runs (132 to 133 atoms): 15 to 30 s each on one H200."]}